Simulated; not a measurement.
{"formula": "La11Pt4Ga9", "space_group": "Cmmm", "property": "plasma frequency and Fermi velocity", "method": {"name": "r²SCAN", "program": "The DFT code and BoltzTraP2 26.3.1", "known_error": "In our tests on 28 metals, its plasma frequencies missed the measured ones by 13% in the median and were mostly too high, most of all in the magnets Fe and FeSn, at 1.7 and 2.6 times the measured."}, "notes": ["BoltzTraP2 interpolated the bands from 1054 irreducible k-points. The sums over the Fermi surface are at 300 K, without spin–orbit coupling. The plasma frequency is Drude's, unscreened. All electrons are taken to have one mean free path λ, which isn't calculated. Correlations that make electrons heavier are left out."], "structure": {"cell": {"a": 14.381, "b": 21.763, "c": 3.886}, "sites": [["La", "2a", 0, 0, 0], ["La", "4g", 0.3053, 0, 0], ["La", "4i", 0, 0.1674, 0], ["La", "4i", 0, 0.3732, 0], ["La", "8p", 0.2362, 0.1758, 0], ["Pt", "8q", 0.1601, 0.3975, 0.5], ["Ga", "2c", 0.5, 0, 0.5], ["Ga", "8q", 0.0982, 0.2686, 0.5], ["Ga", "8q", 0.1481, 0.0698, 0.5]], "relaxed_in": "r²SCAN", "starting_structure": "a guess, made by putting other elements into a known structure and scaling its cell"}, "values": {"plasma_frequency_eV": 2.57, "rms_fermi_velocity_1e5_m_per_s": 3.47, "resistivity_times_mean_free_path_1e-16_ohm_m2": 27.9, "lowest_plasma_frequency_eV": 1.42, "highest_plasma_frequency_eV": 3.8, "resistivity_times_mean_free_path_along_best_axis_1e-16_ohm_m2": 13.7, "resistivity_times_mean_free_path_along_worst_axis_1e-16_ohm_m2": 84.4}, "ground_state": {"method": "r²SCAN", "program": "dft", "energy_above_hull_meV_per_atom": 65, "magnetic_order": "none"}, "notes_on_the_results": {"notes": ["The plasma frequency is 3.80 eV along c, 1.86 along a and 1.42 along b, with a root mean square of 2.57. On their own k-mesh, these sums have 0.53 states per eV and atom at the Fermi level.", "The resistivity times λ is 13.7 × 10⁻¹⁶ Ω m² along c, 44.0 along a and 84.4 along b, with a harmonic mean of 27.9."]}, "run_times": {"this_property": ["r²SCAN single point with band energies, 10 runs (24 atoms, 90 k-points): from 46 s (bands at 33 k-points) to 3.5 min (bands at 320 k-points) on 16 vCPUs (Intel Xeon), summing to 22 min.", "BoltzTraP2, band interpolation and Boltzmann transport, 5 runs (24 atoms, 16 bands): from 3 s (72 irreducible k-points) to 13 s (1,054 irreducible k-points) on 4 vCPUs (AMD EPYC), summing to 27 s.", "Together these used 5.9 vCPU-hours."]}}